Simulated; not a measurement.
{"formula": "NbPdSe5", "space_group": "Cmcm", "property": "orbital make-up of the electronic states", "method": {"name": "r²SCAN+rVV10, with Löwdin's projections of the states", "program": "our DFT code", "known_error": "In our tests on 61 crystals, our DFT code and VASP agreed within 0.05 eV on a centre and 1 point on a share nine times in ten, but another choice of orbitals often changes a share by 10 to 60% of itself, and typically moves a centre by 0.1 eV, or by 0.3 for an early metal's d and 0.7 for a metal's p."}, "notes": ["Our DFT code projects the states on free atoms' orbitals, made orthogonal by Löwdin's method, and our own script averages over energy, so counts and shares are approximate.", "A shell's centre is the mean energy of the middle 80% of its filled states, over all its element's atoms, and its marks are the means around their 10% and 90% points. Its count includes its share of the bonds, so a formally empty shell has one too.", "Energies are from the Fermi level, and states are counted down to −12 eV, or −17 for Nb 4d and Se 4p. A shell may have gaps between its marks, so its centre is a mean and needn't be a level. Weight in a distant band can pull a mark far out, and the centre too.", "Densities of states are of both spins, and are converged to about 5%, except beside narrow peaks and in dips. Those at the Fermi level are averaged over about 0.1 eV, so beside a steep edge they take in its tail.", "The rest of the states lies in shells that aren't named, such as most elements' outer s, or in no orbital, as between the atoms. Most metals' empty p shells aren't projected on, so their neighbours' counts and shares take in part of that weight.", "These states are calculated without spin–orbit coupling, which would split Se 4p."], "structure": {"cell": {"a": 3.486, "b": 12.677, "c": 14.263}, "sites": [["Pd", "4a", 0, 0, 0], ["Nb", "4c", 0, 0.4951, 0.25], ["Se", "4c", 0, 0.8402, 0.25], ["Se", "8f", 0, 0.1038, 0.1489], ["Se", "8f", 0, 0.391, 0.0826]], "relaxed_in": "r²SCAN+rVV10", "starting_structure": "a guess, made by putting other elements into a known structure and scaling its cell"}, "values": {"filled_shells": {"Pd 4d": {"electrons_per_atom": 8.8, "centre_eV": -3.71, "lower_mark_eV": -5.4, "upper_mark_eV": -1.8}, "Nb 4d": {"electrons_per_atom": 4.0, "centre_eV": null, "lower_mark_eV": null, "upper_mark_eV": -1.2}, "Se 4p": {"electrons_per_atom": 4.2, "centre_eV": -3.08, "lower_mark_eV": -5.6, "upper_mark_eV": -0.9}}, "states_at_the_fermi_level_per_eV_per_atom": 0.21, "mean_states_per_eV_per_atom_in_ranges_from_the_fermi_level": {"−1.5 to 0 eV": 0.56, "−0.3 to 0 eV": 0.27, "0 to 0.3 eV": 0.21, "0 to 1.5 eV": 0.3}, "shares_at_the_fermi_level_percent": {"Se 4p": 80, "Pd 4d": 9, "Nb 4d": 6, "the rest": 5}, "states_at_the_fermi_level_per_eV_per_atom_of_its_element": {"Pd 4d": 0.13, "Nb 4d": 0.091, "Se 4p": 0.23}}, "ground_state": {"method": "r²SCAN+rVV10", "program": "our DFT code", "energy_above_hull_meV_per_atom": 15, "magnetic_order": "none"}, "notes_on_the_results": {"notes": ["Part of Nb 4d lies far down, among the s bands, which pull its lower mark down to −9.5 eV, and can pull its centre too, which comes out at −3.26 eV, so neither is given as a value.", "Within 1.5 eV of the Fermi level the density of states, per eV and atom and averaged over about 0.1 eV, is highest (0.98) at the lower end of that range. Within 1.5 eV of the Fermi level it is lowest (0.19) at +0.15 eV."]}, "run_times": {"this_property": ["Our DFT code, r²SCAN+rVV10 single point with density of states (14 atoms, 363 k-points, 2,000-point k-mesh for the density of states): 84 s on 16 vCPUs (AMD EPYC)."]}}